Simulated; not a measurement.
{"material": "P-4m2 Ga₂AsP(100) [zincblende (110)] on Fm-3m BaSe(100)", "family": "junctions of semiconductors and insulators", "design": {"substrate": "BaSe", "film": "Ga2AsP", "fit": 1}, "method": "One abrupt interface between two stoichiometric slabs in vacuum, at 0 K, with the film strained to the substrate. Indices are on the axes of each space group's standard setting. Each crystal was relaxed beforehand in r²SCAN+rVV10 in VASP. The learned potential PET-MAD ranked its faces and endings, and with D3 chose the arrangement, and but for magnetic metals and some other magnets set the film's thinning and inner displacements and each slab's far face, which DFT holds as they are. r²SCAN+rVV10 in our DFT code (PAW, 480 eV, dipole correction) relaxed up to 6 Å on each side of the interface, and the same atoms of each slab alone, for up to three pairs of endings. The values are those of the pair with the highest work of separation less the cost of its two cuts, which is the potential's less what the bare slabs gain in DFT. Band edges are those of the unstrained bulk crystals in HSE06, plus any spin–orbit shift from r²SCAN in VASP, lined up by the atoms' potentials in each slab's middle, and followed to the interface along any field there.", "check_against_measurements": {"summary": "The valence offsets were compared with published measurements on 103 pairs, whatever face was measured, and the conduction offsets on 40, many of them derived from measured gaps. They were 0.91 and 0.93 eV off (root mean square). Half of the valence offsets were within 0.38 eV, but 19 missed by over 1 eV, and the worst by 3.9 eV. Sorted afterwards, those with a face that is said to be made neutral by a partly filled plane, or with a warning of a field, did no better than predicting no change, and those with a gap of over 6 eV were about 1.2 eV off. The work and the dipole are unchecked. About a fifth of the library was added after this comparison: most of its magnets, ordered alloys and semimetals, every crystal of over 24 atoms, and those with Pr, Nd or a noble gas.", "properties": {"valence offset": {"bar": "missed, with a mean error in a change of 0.92 eV, against a bar of 0.35 and 1.76 for predicting no change", "least_change_taken_as_resolved": "0.95 eV"}, "conduction offset": {"bar": "missed, with a mean error in a change of 0.70 eV, against a bar of 0.35 and 1.42 for predicting no change", "least_change_taken_as_resolved": "0.95 eV"}}}, "known_limit": "Our DFT code often warns that a k-mesh, which is shifted off Γ, lacks the crystal's symmetry. For 107 bulk crystals with that warning, the HSE06 gaps were within 0.1 eV of VASP's. Its effect on the slabs is untested.", "warnings": ["Under this face, Ga₂AsP's ordered cell has planes with unlike shares of As and P, where a random alloy's are alike. So its bare levels and the values belong to this ordering and ending, and needn't be the alloy's.", "Ga₂AsP is a small ordered cell, which stands for a crystal whose mixed atoms are usually disordered. Its gap and band edges may differ from a random one's by a few tenths of an eV.", "Nothing tests how far the two crystals would react in time, or whether this interface could be grown. Other faces, endings or oxygen contents can give very different values."], "substrate": {"formula": "BaSe", "space_group": "Fm-3m", "lattice_lengths_A": [6.609, 6.609, 6.609], "face": "(100)", "cells_in_the_ending": 1, "outer_planes_before_relaxing": "BaSe, BaSe at 3.3 Å", "on_the_relaxed_bare_face": "each element's outermost atom lies at a depth of 0.0 Å for Se and 0.0 Å for Ba", "hse06_gap_eV": 2.67, "r2scan_rvv10_gap_without_spin_orbit_coupling_eV": 2.31, "spin_orbit_coupling_included": true, "bare_ionisation_energy_eV": 4.76, "bare_electron_affinity_eV": 2.09}, "film": {"formula": "Ga2AsP", "space_group": "P-4m2", "lattice_lengths_A": [3.912, 3.912, 5.561], "face": "(100)", "cells_in_the_ending": 1, "outer_planes_before_relaxing": "GaP, GaAs at 2.0 Å", "on_the_relaxed_bare_face": "each element's outermost atom lies at a depth of 0.0 Å for P, 0.5 Å for Ga and 2.1 Å for As", "note": "The lattice lengths are the unstrained crystal's, and the bare levels the strained film's.", "hse06_gap_eV": 1.76, "r2scan_rvv10_gap_without_spin_orbit_coupling_eV": 1.45, "spin_orbit_coupling_included": true, "bare_ionisation_energy_eV": 5.4, "bare_electron_affinity_eV": 3.64}, "fit": "6 cells of Ga₂AsP(100) on 6 of BaSe(100), with [021] along [011], in 131.0 Å² and 216 atoms; the film is strained by +3.1% and −2.6% in the plane and −0.1% along its normal", "values": {"valence_offset_eV": 0.86, "conduction_offset_eV": -0.05, "work_of_separation_J_per_m2": 0.4, "shortest_distance_across_A": 2.55, "interface_dipole_eV": 1.5, "alignment": "between types I and II, as the two conduction edges are nearly level"}, "standard_errors": {}, "definitions": {"valence_offset_eV": "The film's valence edge less the substrate's.", "conduction_offset_eV": "The film's conduction edge less the substrate's.", "work_of_separation_J_per_m2": "The energy to part the interface into two relaxed slabs, with the film still strained.", "shortest_distance_across_A": "The shortest distance between an atom of the substrate and one of the film.", "interface_dipole_eV": "How far joining raises the film's levels against the substrate's, from where a common vacuum level puts them."}, "search": ["the learned potential PET-MAD, with D3's dispersion, relaxed 32 placings of 2 pairs of endings, and has a work of separation of 0.41 J/m² for this one", "BaSe ends, before relaxing and in one cell of its face, in BaSe, BaSe at 3.3 Å", "Ga₂AsP ends, before relaxing and in one cell of its face, in GaP, GaAs at 2.0 Å", "Ga₂AsP's indices are on its ordered cell's axes, and its (100) is the (110) face of its parent zincblende"], "other_endings": ["in the same DFT with Ga₂AsP ending in GaAs, GaP at 2.0 Å, which ranks 0.08 J/m² behind: valence offset +0.38 eV, conduction offset −0.53 eV, dipole +1.02 eV and work of separation 0.33 J/m², with a bare ionisation energy of 5.40 eV for Ga₂AsP and Ga–Se nearest across (its joined cell's furthest atom, of Se, moved 0.94 Å)"], "bonding": "shortest distance across 2.55 Å (Ga–Se, the film's atom first); contacts within 1.17 times their covalent radii and 0.7 Å of both atoms' shortest: Ga–Se 1.5 per nm² at 2.55–2.59 Å, P–Ba 3.8 per nm² at 3.25–3.52 Å, Ga–Ba 1.5 per nm² at 3.60–3.92 Å", "structure": {"cell_A": [[9.347, 0.0, 0.0], [0.0, 14.02, 0.0], [0.0, 0.0, 56.0]], "symbols": "Ba Se Ba Se Ba Se Ba Se Ba Se Ba Se Ba Se Ba Se Ba Se Ba Se Ba Se Ba Se Ba Se Ba Se Ba Se Ba Se Ba Se Ba Se Ba Se Ba Se Ba Se Ba Se Ba Se Ba Se Ba Se Ba Se Ba Se Ba Se Ba Se Ba Se Ba Se Ba Se Ba Se Ba Se Ba Se Ba Se Ga As Ga P Ga As Ga P Ga As Ga P Ga As Ga P Ga As Ga P Ga As Ga P Ga As Ga P Ga As Ga P Ga As Ga P Ga As Ga P Ga As Ga P Ga As Ga P Ga As Ga P Ga As Ga P Ga As Ga P Ga As Ga P Ga As Ga P Ga As Ga P Ga As Ga P Ga As Ga P Ga As Ga P Ga As Ga P Ga As Ga P Ga As Ga P Ga As Ga P Ga As Ga P Ga As Ga P Ga As Ga P Ga As Ga P Ga As Ga P Ga As Ga P Ga As Ga P Ga As Ga P Ga As Ga P Ga As Ga P Ga As Ga P", "substrate_atoms": 72, "positions_from_the_learned_potential_A": [[2.34, 2.34, 7.36], [0.0, 0.01, 7.34], [0.0, 0.01, 10.59], [2.34, 2.34, 10.6], [2.34, 2.34, 13.91], [0.0, 0.0, 13.91], [0.0, 0.0, 17.22], [2.34, 2.34, 17.22], [2.31, 2.34, 20.57], [0.04, 0.0, 20.47], [9.27, 13.92, 23.72], [2.11, 2.32, 24.23], [2.34, 7.01, 7.36], [0.0, 4.68, 7.34], [0.0, 4.68, 10.59], [2.34, 7.02, 10.6], [2.34, 7.01, 13.91], [-0.0, 4.67, 13.91], [-0.0, 4.67, 17.22], [2.34, 7.01, 17.22], [2.32, 7.0, 20.51], [9.32, 4.67, 20.58], [9.3, 4.66, 24.03], [2.4, 7.01, 23.62], [2.34, 11.69, 7.36], [0.0, 9.35, 7.34], [0.0, 9.35, 10.59], [2.34, 11.69, 10.6], [2.34, 11.68, 13.91], [-0.0, 9.35, 13.91], [-0.0, 9.35, 17.22], [2.34, 11.68, 17.22], [2.35, 11.65, 20.53], [9.3, 9.32, 20.57], [0.01, 9.45, 23.95], [2.4, 11.62, 23.72], [7.01, 2.34, 7.36], [4.68, 0.01, 7.34], [4.68, 0.01, 10.59], [7.01, 2.34, 10.6], [7.01, 2.34, 13.91], [4.67, -0.0, 13.91], [4.67, -0.0, 17.22], [7.01, 2.34, 17.22], [6.99, 2.32, 20.52], [4.6, 0.03, 20.53], [4.69, 13.99, 23.92], [6.98, 2.26, 23.65], [7.01, 7.01, 7.36], [4.68, 4.68, 7.34], [4.68, 4.68, 10.59], [7.01, 7.02, 10.6], [7.01, 7.01, 13.91], [4.67, 4.67, 13.91], [4.67, 4.67, 17.22], [7.01, 7.01, 17.22], [7.03, 6.99, 20.53], [4.68, 4.67, 20.63], [4.68, 4.67, 23.96], [7.07, 7.07, 24.49], [7.01, 11.69, 7.36], [4.68, 9.35, 7.34], [4.68, 9.35, 10.59], [7.01, 11.69, 10.6], [7.01, 11.68, 13.91], [4.67, 9.35, 13.91], [4.67, 9.35, 17.22], [7.01, 11.68, 17.22], [6.99, 11.69, 20.45], [4.72, 9.29, 20.46], [4.66, 9.35, 23.75], [6.96, 11.72, 23.54], [1.89, 5.06, 47.93], [7.27, 7.6, 48.66], [7.93, 6.5, 46.55], [0.92, 6.55, 46.41], [1.65, 5.38, 44.46], [7.17, 7.69, 44.51], [7.92, 6.49, 42.53], [0.92, 6.54, 42.53], [1.63, 5.38, 40.58], [7.15, 7.71, 40.58], [7.92, 6.49, 38.63], [0.92, 6.54, 38.63], [1.63, 5.38, 36.67], [7.15, 7.71, 36.67], [7.92, 6.49, 34.72], [0.92, 6.54, 34.72], [1.63, 5.38, 32.77], [7.15, 7.71, 32.77], [7.91, 6.48, 30.8], [0.91, 6.52, 30.82], [1.53, 5.4, 28.81], [7.16, 7.73, 28.84], [7.88, 6.47, 26.89], [0.92, 6.47, 26.79], [1.89, 12.07, 47.93], [7.27, 0.59, 48.66], [7.93, 13.51, 46.55], [0.92, 13.56, 46.41], [1.65, 12.39, 44.46], [7.17, 0.68, 44.51], [7.92, 13.5, 42.53], [0.92, 13.55, 42.53], [1.63, 12.39, 40.58], [7.15, 0.7, 40.58], [7.92, 13.5, 38.63], [0.92, 13.55, 38.63], [1.63, 12.39, 36.67], [7.15, 0.7, 36.67], [7.92, 13.5, 34.72], [0.92, 13.55, 34.72], [1.63, 12.39, 32.77], [7.15, 0.7, 32.77], [7.94, 13.49, 30.85], [0.93, 13.55, 30.81], [1.64, 12.44, 28.82], [7.16, 0.74, 28.91], [8.11, 13.2, 27.38], [0.98, 13.46, 26.78], [5.0, 7.39, 47.93], [1.03, 9.94, 48.66], [1.7, 8.83, 46.55], [4.04, 8.88, 46.41], [4.77, 7.72, 44.46], [0.94, 10.03, 44.51], [1.69, 8.82, 42.53], [4.03, 8.88, 42.53], [4.75, 7.72, 40.58], [0.91, 10.04, 40.58], [1.69, 8.82, 38.63], [4.03, 8.88, 38.63], [4.75, 7.72, 36.67], [0.91, 10.04, 36.67], [1.69, 8.82, 34.72], [4.03, 8.88, 34.72], [4.75, 7.72, 32.77], [0.91, 10.04, 32.77], [1.68, 8.81, 30.83], [4.02, 8.86, 30.83], [4.79, 7.7, 28.91], [0.91, 10.07, 28.86], [1.88, 8.51, 27.34], [4.12, 8.78, 26.89], [5.0, 0.38, 47.93], [1.03, 2.93, 48.66], [1.7, 1.82, 46.55], [4.04, 1.87, 46.41], [4.77, 0.71, 44.46], [0.94, 3.02, 44.51], [1.69, 1.81, 42.53], [4.03, 1.87, 42.53], [4.75, 0.71, 40.58], [0.91, 3.03, 40.58], [1.69, 1.81, 38.63], [4.03, 1.87, 38.63], [4.75, 0.71, 36.67], [0.91, 3.03, 36.67], [1.69, 1.81, 34.72], [4.03, 1.87, 34.72], [4.75, 0.71, 32.77], [0.91, 3.03, 32.77], [1.66, 1.85, 30.74], [4.01, 1.87, 30.85], [4.77, 0.73, 28.94], [0.96, 3.02, 28.67], [1.91, 1.67, 26.77], [4.25, 1.71, 26.88], [8.12, 9.73, 47.93], [4.15, 12.27, 48.66], [4.81, 11.17, 46.55], [7.15, 11.22, 46.41], [7.89, 10.05, 44.46], [4.06, 12.36, 44.51], [4.8, 11.16, 42.53], [7.15, 11.21, 42.53], [7.86, 10.06, 40.58], [4.03, 12.38, 40.58], [4.8, 11.16, 38.63], [7.15, 11.21, 38.63], [7.86, 10.06, 36.67], [4.03, 12.38, 36.67], [4.8, 11.16, 34.72], [7.15, 11.21, 34.72], [7.86, 10.06, 32.77], [4.03, 12.38, 32.77], [4.8, 11.13, 30.85], [7.14, 11.22, 30.86], [7.84, 10.08, 28.91], [4.03, 12.41, 28.89], [5.04, 10.86, 27.39], [7.27, 11.08, 26.84], [8.12, 2.72, 47.93], [4.15, 5.26, 48.66], [4.81, 4.16, 46.55], [7.15, 4.21, 46.41], [7.89, 3.04, 44.46], [4.06, 5.35, 44.51], [4.8, 4.15, 42.53], [7.15, 4.2, 42.53], [7.86, 3.05, 40.58], [4.03, 5.37, 40.58], [4.8, 4.15, 38.63], [7.15, 4.2, 38.63], [7.86, 3.05, 36.67], [4.03, 5.37, 36.67], [4.8, 4.15, 34.72], [7.15, 4.2, 34.72], [7.86, 3.05, 32.77], [4.03, 5.37, 32.77], [4.8, 4.14, 30.83], [7.16, 4.19, 30.8], [7.92, 3.11, 28.8], [3.97, 5.38, 28.87], [5.06, 3.81, 27.43], [7.22, 4.19, 26.79]], "relaxed_positions_A": [[2.34, 2.34, 7.36], [0.0, 0.01, 7.34], [0.0, 0.01, 10.59], [2.34, 2.34, 10.6], [2.34, 2.34, 13.91], [0.0, 0.0, 13.91], [0.0, 0.0, 17.22], [2.34, 2.34, 17.22], [2.31, 2.35, 20.53], [0.04, 0.01, 20.48], [9.28, 13.94, 23.71], [2.1, 2.33, 24.28], [2.34, 7.01, 7.36], [0.0, 4.68, 7.34], [0.0, 4.68, 10.59], [2.34, 7.02, 10.6], [2.34, 7.01, 13.91], [0.0, 4.67, 13.91], [0.0, 4.67, 17.22], [2.34, 7.01, 17.22], [2.32, 7.01, 20.51], [9.32, 4.67, 20.6], [9.3, 4.69, 23.99], [2.39, 7.03, 23.63], [2.34, 11.69, 7.36], [0.0, 9.35, 7.34], [0.0, 9.35, 10.59], [2.34, 11.69, 10.6], [2.34, 11.68, 13.91], [0.0, 9.35, 13.91], [0.0, 9.35, 17.22], [2.34, 11.68, 17.22], [2.35, 11.66, 20.52], [9.29, 9.33, 20.59], [0.02, 9.46, 23.92], [2.4, 11.63, 23.72], [7.01, 2.34, 7.36], [4.68, 0.01, 7.34], [4.68, 0.01, 10.59], [7.01, 2.34, 10.6], [7.01, 2.34, 13.91], [4.67, 0.0, 13.91], [4.67, 0.0, 17.22], [7.01, 2.34, 17.22], [6.99, 2.32, 20.51], [4.6, 0.04, 20.55], [4.69, 14.0, 23.91], [6.97, 2.27, 23.65], [7.01, 7.01, 7.36], [4.68, 4.68, 7.34], [4.68, 4.68, 10.59], [7.01, 7.02, 10.6], [7.01, 7.01, 13.91], [4.67, 4.67, 13.91], [4.67, 4.67, 17.22], [7.01, 7.01, 17.22], [7.02, 6.99, 20.49], [4.67, 4.67, 20.64], [4.68, 4.66, 23.94], [7.07, 7.07, 24.53], [7.01, 11.69, 7.36], [4.68, 9.35, 7.34], [4.68, 9.35, 10.59], [7.01, 11.69, 10.6], [7.01, 11.68, 13.91], [4.67, 9.35, 13.91], [4.67, 9.35, 17.22], [7.01, 11.68, 17.22], [6.99, 11.7, 20.45], [4.72, 9.29, 20.48], [4.66, 9.35, 23.75], [6.96, 11.73, 23.57], [1.9, 5.06, 47.94], [7.27, 7.61, 48.67], [7.93, 6.5, 46.56], [0.93, 6.56, 46.42], [1.66, 5.39, 44.47], [7.18, 7.7, 44.52], [7.93, 6.49, 42.55], [0.92, 6.55, 42.54], [1.64, 5.39, 40.59], [7.15, 7.71, 40.59], [7.93, 6.49, 38.64], [0.92, 6.55, 38.64], [1.64, 5.39, 36.69], [7.15, 7.71, 36.69], [7.93, 6.49, 34.73], [0.92, 6.55, 34.73], [1.64, 5.39, 32.78], [7.15, 7.71, 32.78], [7.92, 6.47, 30.81], [0.92, 6.53, 30.83], [1.54, 5.4, 28.82], [7.17, 7.72, 28.85], [7.87, 6.47, 26.88], [0.91, 6.44, 26.81], [1.9, 12.07, 47.94], [7.27, 0.6, 48.67], [7.93, 13.52, 46.56], [0.93, 13.57, 46.42], [1.66, 12.4, 44.47], [7.18, 0.69, 44.52], [7.93, 13.5, 42.55], [0.92, 13.56, 42.54], [1.64, 12.4, 40.59], [7.15, 0.7, 40.59], [7.93, 13.5, 38.64], [0.92, 13.56, 38.64], [1.64, 12.4, 36.69], [7.15, 0.7, 36.69], [7.93, 13.5, 34.73], [0.92, 13.56, 34.73], [1.64, 12.4, 32.78], [7.15, 0.7, 32.78], [7.95, 13.49, 30.85], [0.94, 13.55, 30.82], [1.62, 12.44, 28.82], [7.18, 0.74, 28.91], [8.11, 13.19, 27.37], [0.98, 13.48, 26.79], [5.01, 7.4, 47.94], [1.04, 9.94, 48.67], [1.7, 8.84, 46.56], [4.05, 8.89, 46.42], [4.78, 7.72, 44.47], [0.95, 10.03, 44.52], [1.7, 8.83, 42.55], [4.04, 8.88, 42.54], [4.76, 7.73, 40.59], [0.92, 10.05, 40.59], [1.7, 8.83, 38.64], [4.04, 8.88, 38.64], [4.76, 7.73, 36.69], [0.92, 10.05, 36.69], [1.7, 8.83, 34.73], [4.04, 8.88, 34.73], [4.76, 7.73, 32.78], [0.92, 10.05, 32.78], [1.68, 8.81, 30.83], [4.03, 8.86, 30.84], [4.78, 7.71, 28.91], [0.9, 10.07, 28.86], [1.87, 8.49, 27.32], [4.12, 8.77, 26.9], [5.01, 0.39, 47.94], [1.04, 2.93, 48.67], [1.7, 1.83, 46.56], [4.05, 1.88, 46.42], [4.78, 0.71, 44.47], [0.95, 3.02, 44.52], [1.7, 1.82, 42.55], [4.04, 1.87, 42.54], [4.76, 0.72, 40.59], [0.92, 3.04, 40.59], [1.7, 1.82, 38.64], [4.04, 1.87, 38.64], [4.76, 0.72, 36.69], [0.92, 3.04, 36.69], [1.7, 1.82, 34.73], [4.04, 1.87, 34.73], [4.76, 0.72, 32.78], [0.92, 3.04, 32.78], [1.67, 1.84, 30.76], [4.02, 1.87, 30.86], [4.78, 0.74, 28.94], [0.98, 3.02, 28.7], [1.91, 1.68, 26.77], [4.26, 1.7, 26.89], [8.13, 9.74, 47.94], [4.16, 12.28, 48.67], [4.82, 11.18, 46.56], [7.16, 11.23, 46.42], [7.89, 10.06, 44.47], [4.07, 12.37, 44.52], [4.81, 11.17, 42.55], [7.15, 11.22, 42.54], [7.87, 10.06, 40.59], [4.04, 12.39, 40.59], [4.81, 11.17, 38.64], [7.15, 11.22, 38.64], [7.87, 10.06, 36.69], [4.04, 12.39, 36.69], [4.81, 11.17, 34.73], [7.15, 11.22, 34.73], [7.87, 10.06, 32.78], [4.04, 12.39, 32.78], [4.8, 11.14, 30.85], [7.14, 11.22, 30.87], [7.84, 10.07, 28.92], [4.03, 12.42, 28.89], [5.04, 10.86, 27.39], [7.28, 11.06, 26.85], [8.13, 2.73, 47.94], [4.16, 5.27, 48.67], [4.82, 4.17, 46.56], [7.16, 4.22, 46.42], [7.89, 3.05, 44.47], [4.07, 5.36, 44.52], [4.81, 4.16, 42.55], [7.15, 4.21, 42.54], [7.87, 3.05, 40.59], [4.04, 5.38, 40.59], [4.81, 4.16, 38.64], [7.15, 4.21, 38.64], [7.87, 3.05, 36.69], [4.04, 5.38, 36.69], [4.81, 4.16, 34.73], [7.15, 4.21, 34.73], [7.87, 3.05, 32.78], [4.04, 5.38, 32.78], [4.81, 4.14, 30.83], [7.17, 4.19, 30.81], [7.92, 3.11, 28.8], [3.97, 5.38, 28.86], [5.07, 3.81, 27.42], [7.24, 4.18, 26.8]], "largest_force_eV_per_A": 0.051}, "run_times": ["structure search with the learned potential PET-MAD and D3 (216 atoms): 394 s on 16 vCPUs (AMD EPYC).", "r²SCAN+rVV10 potentials and edges of a bulk crystal in our DFT code, 2 runs (2 to 4 atoms): 7 s each on 16 vCPUs (Intel Xeon).", "HSE06 band edges of a bulk crystal in our DFT code, 2 runs (2 to 4 atoms): 6 s each on 16 vCPUs (AMD EPYC).", "r²SCAN+rVV10 relaxation of a slab in our DFT code, 5 runs (72 to 216 atoms): 76 to 1,338 s each on 16 vCPUs (AMD EPYC).", "r²SCAN+rVV10 single point of a slab in our DFT code, 5 runs (72 to 216 atoms): 51 to 414 s each on 16 vCPUs (AMD EPYC, Intel Xeon)."]}